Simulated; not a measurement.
{"series": "Adsorption of BCl3 on β-Ga₂O₃(010)", "what_changes": "how the surface is ended", "about": "These values are gathered from the members' own records, and the series may have further members that aren't given here. A pair of members is compared in the methods that have both. The methods disagree on it if two put it in opposite orders, each by more than any stated margin, and it's otherwise too close to tell if one is within that margin. Signs are counted likewise. A percentage is null where the mean size is within the margin. Agreement between methods doesn't show that they're right.", "quantities": [{"quantity": "adsorption energy, in eV", "methods_and_checks": ["Plane-wave PAW DFT, with one adsorbate in a periodic slab's cell. A learned potential proposed the poses, r²SCAN+rVV10 relaxed the best, and the other functionals took its lowest structure, which they relaxed again on metals and left as it was elsewhere, so another form may be lower in them. Each value is for the lowest structure found in which the adsorbate stays whole, counted from the clean slab and the free adsorbate, and is negative for binding. A member that reacted in every start, or in effect in its lowest structure, is missing. Reactions weren't searched for and no barrier was calculated, so a member with no remark on a lower product may be only metastable too. Members can also differ in their cell, as each one's coverage shows, and unlike surfaces in their slab's thickness and in how fully they're ended."], "members": [{"member": "bare β-Ga₂O₃(010)", "note": "0.7 per nm²; B bonded to the surface's O at 1.40 Å; counted from a metastable form of the clean slab; the search also met a lower product of a reaction, at -4.15 eV in r²SCAN+rVV10; its class is unchecked against measurements", "r²SCAN+rVV10": -2.47, "rev-vdW-DF2": -2.08, "RPBE-D3": -1.67, "HSE06-D3": -2.47, "ωB97M-V": -2.47}, {"member": "fluorinated β-Ga₂O₃(010), with 2.9 terminal F and 8.7 bridging F per nm²", "note": "0.7 per nm²; B bonded to the surface's F at 1.42 Å; counted from a metastable form of the clean slab; its class is unchecked against measurements", "r²SCAN+rVV10": -1.56, "rev-vdW-DF2": -1.27, "RPBE-D3": -0.92, "HSE06-D3": -1.49, "ωB97M-V": -1.53}, {"member": "hydroxylated β-Ga₂O₃(010), with 5.8 terminal OH and 5.8 bridging OH per nm²", "note": "0.7 per nm²; B bonded to the surface's O at 1.40 Å, hydrogen-bonded, with 1 O–H bond of the slab opened; counted from a metastable form of the clean slab; its class is unchecked against measurements", "r²SCAN+rVV10": -1.64, "rev-vdW-DF2": -1.38, "RPBE-D3": -1.07, "HSE06-D3": -1.71, "ωB97M-V": -1.6}], "agreement": {"margin": 0.05, "all methods": {"on_each_member's_sign": {"agree": 3, "disagree": 0}, "on_each_pair's_order": {"agree": 3, "disagree": 0}}, "rev-vdW-DF2 against r²SCAN+rVV10": {"on_each_member's_sign": {"agree": 3, "disagree": 0}, "on_each_pair's_order": {"agree": 3, "disagree": 0}, "mean_difference": 0.313, "mean_absolute_difference_as_percent_of_the_mean_size": 16.6, "mean_absolute_difference_in_changes_between_members_as_percent_of_their_mean_size": 14.3}, "RPBE-D3 against r²SCAN+rVV10": {"on_each_member's_sign": {"agree": 3, "disagree": 0}, "on_each_pair's_order": {"agree": 3, "disagree": 0}, "mean_difference": 0.67, "mean_absolute_difference_as_percent_of_the_mean_size": 35.4, "mean_absolute_difference_in_changes_between_members_as_percent_of_their_mean_size": 25.3}, "HSE06-D3 against r²SCAN+rVV10": {"on_each_member's_sign": {"agree": 3, "disagree": 0}, "on_each_pair's_order": {"agree": 3, "disagree": 0}, "mean_difference": 0.0, "mean_absolute_difference_as_percent_of_the_mean_size": 2.5, "mean_absolute_difference_in_changes_between_members_as_percent_of_their_mean_size": 15.4}, "ωB97M-V against r²SCAN+rVV10": {"on_each_member's_sign": {"agree": 3, "disagree": 0}, "on_each_pair's_order": {"agree": 3, "disagree": 0}, "mean_difference": 0.0233, "mean_absolute_difference_as_percent_of_the_mean_size": 1.2, "mean_absolute_difference_in_changes_between_members_as_percent_of_their_mean_size": 4.4}}}]}